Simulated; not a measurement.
{"material": "P6/mmm SrAg₅(10-10) on R-3m CuCrO₂(1-102)", "family": "metals on semiconductors and insulators", "design": {"substrate": "CuCrO2", "film": "SrAg5", "fit": 1}, "method": "One abrupt interface between two stoichiometric slabs in vacuum, at 0 K, with the film strained to the substrate. Indices are on the axes of each space group's standard setting. Each crystal was relaxed beforehand in r²SCAN+rVV10 in VASP. The learned potential PET-MAD ranked its faces and endings, and with D3 chose the arrangement, and but for magnetic metals and some other magnets set the film's thinning and inner displacements and each slab's far face, which DFT holds as they are. r²SCAN+rVV10 in our DFT code (PAW, 480 eV, dipole correction) relaxed up to 6 Å on each side of the interface, and the same atoms of each slab alone, for up to three pairs of endings. The values are those of the pair with the highest work of separation less the cost of its two cuts, which is the potential's less what the bare slabs gain in DFT. Band edges are those of the unstrained bulk crystals in HSE06, plus any spin–orbit shift from r²SCAN in VASP, lined up by the atoms' potentials in each slab's middle, and followed to the interface along any field there.", "check_against_measurements": {"summary": "The barriers were compared with published measurements on 249 pairs, whatever face was measured and with a pair's two barriers related by its measured gap, and were 0.45 eV off for electrons and 0.53 for holes (root mean square), with the largest misses on wide gaps. Their differences between two substrates under one metal beat predicting none, though for electrons only narrowly without the gaps of over 5 eV, but those between two metals on one substrate didn't: they were 0.44 eV off against 0.38, though 70% of those measured at 0.2 eV or more had the right sign. The works were compared with those of 62 pairs, mostly from liquid drops on ceramics or glass and then raised by 28% (the median by which the solid metals' calculated surface energies exceed their liquids' measured surface tensions), and were 0.76 J/m² too high on average, most of all on nitrides, SiC and diamond, and their differences were worse than predicting none (1.04 against 0.54 J/m²). The dipole is unchecked. Where two metals' barriers were calculated to differ by 0.65 eV or more, the measured difference was typically a third of that, so a ranking of metals is the calculation's, and may not hold in real contacts. The 25 electron barriers that were calculated at 0.6 eV or less, with 1.5 eV or more for holes, were 0.5 eV too low on average. About a fifth of the library was added after this comparison: most of its magnets, ordered alloys and semimetals, every crystal of over 24 atoms, and those with Pr, Nd or a noble gas. Eleven electron barriers with those metals, seven of them Cr's, were then 0.77 eV off, or 0.43 without Cr on BN, which was 2.2 eV too low. Three more were stopped unfinished.", "properties": {"electron barrier": {"bar": "missed, with an error in a change of substrate of 0.63 eV, against a bar of 0.40 and 1.31 for predicting no change", "least_change_taken_as_resolved": "0.65 eV"}, "hole barrier": {"bar": "missed, with an error in a change of substrate of 0.80 eV, against a bar of 0.40 and 1.71 for predicting no change", "least_change_taken_as_resolved": "0.8 eV"}}, "failed": {"a barrier's change between two metals on one substrate": "an error of 0.44 eV, against a bar of 0.40 and 0.38 for predicting no change", "work of separation": "an error in a change of 1.04 J/m², against a bar of 0.45 and 0.54 for predicting no change"}}, "known_limit": "Against measurements of liquid metals on crystals with a gap, this method's works of separation did worse than predicting no change. They are those of ideal, clean faces, and can be many times the measured ones, above all on diamond, SiC and nitrides.", "warnings": ["HSE06 can miss a magnet's gap by over 1 eV. It makes those of iron(III)'s and chromium(III)'s oxides too wide, and those of manganese(II)'s compounds too narrow.", "Nothing tests how far the two crystals would react in time, or whether this interface could be grown. Other faces, endings or oxygen contents can give very different values."], "substrate": {"formula": "CuCrO2", "space_group": "R-3m", "lattice_lengths_A": [2.933, 2.933, 17.195], "face": "(1-102)", "cells_in_the_ending": 1, "outer_planes_before_relaxing": "O, CuCr at 0.5 Å, O at 1.0 Å, O at 2.4 Å", "on_the_relaxed_bare_face": "each element's outermost atom lies at a depth of 0.0 Å for O, 0.5 Å for Cr and 0.5 Å for Cu", "space_group_note": "The group is that without the spins. The cell was relaxed in a magnetic order of lower symmetry.", "hse06_gap_eV": 3.26, "r2scan_rvv10_gap_without_spin_orbit_coupling_eV": 1.89, "spin_orbit_coupling_included": false, "bare_ionisation_energy_eV": 5.76, "bare_electron_affinity_eV": 2.5}, "film": {"formula": "SrAg5", "space_group": "P6/mmm", "lattice_lengths_A": [5.697, 5.697, 4.548], "face": "(10-10)", "cells_in_the_ending": 1, "outer_planes_before_relaxing": "SrAg, Ag at 1.6 Å, Ag₂ at 2.5 Å", "on_the_relaxed_bare_face": "each element's outermost atom lies at a depth of 0.0 Å for Ag and 0.1 Å for Sr", "note": "The lattice lengths are the unstrained crystal's, and the bare levels the strained film's.", "bare_work_function_eV": 3.14}, "fit": "2 cells of SrAg₅(10-10) on 3 of CuCrO₂(1-102), with [1-210] along [1-10-1], in 53.1 Å² and 132 atoms; the film is strained by +4.7% and −2.1% in the plane and −0.6% along its normal", "values": {"electron_barrier_eV": 1.6, "hole_barrier_eV": 1.66, "work_of_separation_J_per_m2": 1.57, "shortest_distance_across_A": 2.31, "interface_dipole_eV": -0.96}, "standard_errors": {}, "definitions": {"electron_barrier_eV": "The substrate's conduction edge less the Fermi level.", "hole_barrier_eV": "The Fermi level less the substrate's valence edge.", "work_of_separation_J_per_m2": "The energy to part the interface into two relaxed slabs, with the film still strained.", "shortest_distance_across_A": "The shortest distance between an atom of the substrate and one of the film.", "interface_dipole_eV": "How far joining raises the film's levels against the substrate's, from where a common vacuum level puts them."}, "search": ["the learned potential PET-MAD, with D3's dispersion, relaxed 32 placings of 2 pairs of endings, and has a work of separation of 1.46 J/m² for this one", "CuCrO₂ ends, before relaxing and in one cell of its face, in O, CuCr at 0.5 Å, O at 1.0 Å, O at 2.4 Å", "SrAg₅ ends, before relaxing and in one cell of its face, in SrAg, Ag at 1.6 Å, Ag₂ at 2.5 Å", "the potential has no spin, and was given Ga in place of Cr"], "other_endings": ["in the same DFT with SrAg₅ ending in Ag, Ag₂ at 0.8 Å, Ag at 1.6 Å, which ranks 0.51 J/m² behind: electron barrier 1.67 eV, hole barrier 1.59 eV, dipole +0.01 eV and work of separation 1.07 J/m², with a bare work function of 4.17 eV for SrAg₅ and Ag–O nearest across (its joined cell's furthest atom, of Ag, moved 0.29 Å)"], "bonding": "shortest distance across 2.31 Å (Sr–O, the film's atom first); contacts within 1.17 times their covalent radii and 0.7 Å of both atoms' shortest: Sr–O 5.6 per nm² at 2.31–2.49 Å, Ag–Cr 3.8 per nm² at 2.83 Å, Sr–Cr 1.9 per nm² at 3.12 Å, Ag–Cu 3.8 per nm² at 3.18–3.19 Å", "magnetism": ["bulk CuCrO₂ is antiferromagnetic, with 2.8 µB on Cr, which came lowest from 4 collinear starts in VASP's r²SCAN before it was relaxed, though another nearly ties with it; longer and non-collinear orders weren't tried, and the real crystal's may differ", "in our DFT code's spheres, which differ from VASP's, its magnetic atoms nearest the interface have 2.5 to 2.6 µB on Cr, against 2.4 µB on Cr at the bare face; inside the slab they have 2.4 µB on Cr", "CuCrO₂'s cells are counted as magnetic ones, and its slab's moments needn't cancel", "CuCrO₂'s edges leave out spin–orbit coupling", "with spins started as in the bulk, the joined cell has 0.8 µB, and its parts 0.0"], "moments_of_the_structures_atoms_bohr_magnetons": [-0.01, 0.01, -2.32, -0.01, 0.01, 2.39, -0.01, 0.0, -0.0, 0.02, -2.4, -0.0, 0.0, 2.4, -0.02, 0.0, -0.0, 0.02, -2.4, -0.0, 0.0, 2.39, -0.02, 0.0, -0.0, 0.02, -2.38, 0.0, 0.01, 2.51, -0.0, 0.02, -0.01, 0.01, -2.32, -0.01, 0.01, 2.39, -0.01, 0.0, -0.0, 0.02, -2.4, -0.0, 0.0, 2.4, -0.02, 0.0, -0.0, 0.02, -2.4, -0.0, 0.0, 2.39, -0.02, 0.0, -0.0, 0.02, -2.38, 0.01, 0.0, 2.55, -0.01, 0.01, -0.01, 0.01, -2.32, -0.01, 0.01, 2.39, -0.01, 0.0, -0.0, 0.02, -2.4, -0.0, 0.0, 2.4, -0.02, 0.0, -0.0, 0.02, -2.4, -0.0, 0.0, 2.39, -0.02, 0.0, -0.0, 0.02, -2.38, 0.01, 0.01, 2.56, -0.0, 0.02, 0.0, -0.0, -0.0, 0.0, -0.0, -0.0, 0.0, -0.0, -0.0, 0.0, -0.0, -0.0, -0.0, -0.0, -0.01, -0.0, 0.0, 0.01, 0.0, -0.0, -0.0, 0.0, 0.0, -0.0, 0.0, -0.0, -0.0, -0.0, -0.0, -0.0, -0.0, -0.0, -0.01, -0.0, 0.0, 0.01], "structure": {"cell_A": [[0.0, 5.962, 0.0], [-8.908, 0.0, 0.0], [0.0, 0.0, 46.08]], "symbols": "O Cu Cr O O Cr Cu O O Cu Cr O O Cr Cu O O Cu Cr O O Cr Cu O O Cu Cr O O Cr Cu O O Cu Cr O O Cr Cu O O Cu Cr O O Cr Cu O O Cu Cr O O Cr Cu O O Cu Cr O O Cr Cu O O Cu Cr O O Cr Cu O O Cu Cr O O Cr Cu O O Cu Cr O O Cr Cu O O Cu Cr O O Cr Cu O Ag Ag Ag Ag Sr Ag Ag Ag Ag Ag Sr Ag Ag Ag Ag Ag Sr Ag Ag Ag Ag Ag Sr Ag Ag Ag Ag Ag Sr Ag Ag Ag Ag Ag Sr Ag", "substrate_atoms": 96, "positions_from_the_learned_potential_A": [[-5.94, 3.9, 6.53], [-5.94, 5.67, 7.1], [-4.45, 2.9, 7.12], [-5.94, 1.53, 7.49], [-4.45, 3.15, 9.03], [-5.94, 1.93, 9.48], [-4.45, 4.93, 9.53], [-4.45, 0.74, 10.01], [-5.94, 2.41, 11.42], [-5.94, 4.18, 11.93], [-4.45, 1.2, 11.93], [-5.94, 5.95, 12.45], [-4.45, 1.72, 13.85], [-5.94, 0.5, 14.37], [-4.45, 3.48, 14.37], [-4.45, 5.25, 14.88], [-5.94, 1.02, 16.28], [-5.94, 2.79, 16.8], [-4.45, 5.77, 16.8], [-5.94, 4.55, 17.31], [-4.45, 0.32, 18.72], [-5.94, 5.07, 19.23], [-4.45, 2.09, 19.23], [-4.45, 3.86, 19.76], [-5.94, 5.54, 21.15], [-5.94, 1.35, 21.64], [-4.44, 4.35, 21.66], [-5.94, 3.12, 22.13], [-4.5, 4.82, 23.61], [-5.94, 3.52, 23.99], [-4.43, 0.66, 24.09], [-4.5, 2.43, 24.73], [-2.97, 3.9, 6.53], [-2.97, 5.67, 7.1], [-1.48, 2.9, 7.12], [-2.97, 1.53, 7.49], [-1.48, 3.15, 9.03], [-2.97, 1.93, 9.48], [-1.48, 4.93, 9.53], [-1.49, 0.74, 10.01], [-2.97, 2.41, 11.42], [-2.97, 4.18, 11.93], [-1.48, 1.2, 11.93], [-2.97, 5.95, 12.45], [-1.48, 1.72, 13.85], [-2.97, 0.5, 14.37], [-1.48, 3.48, 14.37], [-1.48, 5.25, 14.88], [-2.97, 1.02, 16.28], [-2.97, 2.79, 16.8], [-1.48, 5.77, 16.8], [-2.97, 4.55, 17.31], [-1.48, 0.32, 18.72], [-2.97, 5.07, 19.23], [-1.48, 2.09, 19.23], [-1.48, 3.86, 19.79], [-2.96, 5.56, 21.16], [-2.97, 1.37, 21.7], [-1.48, 4.32, 21.71], [-2.99, 3.14, 22.25], [-1.5, 4.84, 23.62], [-2.99, 3.62, 24.2], [-1.51, 0.7, 23.94], [-1.5, 2.43, 24.62], [-8.91, 3.9, 6.53], [-8.91, 5.67, 7.1], [-7.42, 2.9, 7.12], [-0.0, 1.53, 7.49], [-7.42, 3.15, 9.03], [-0.0, 1.93, 9.48], [-7.42, 4.93, 9.53], [-7.42, 0.74, 10.01], [0.0, 2.41, 11.42], [0.0, 4.18, 11.93], [-7.42, 1.2, 11.93], [0.0, 5.95, 12.45], [-7.42, 1.72, 13.85], [0.0, 0.5, 14.37], [-7.42, 3.48, 14.37], [-7.42, 5.25, 14.88], [0.0, 1.02, 16.28], [0.0, 2.79, 16.8], [-7.42, 5.77, 16.8], [0.0, 4.55, 17.31], [-7.42, 0.32, 18.72], [0.0, 5.07, 19.23], [-7.42, 2.09, 19.23], [-7.43, 3.86, 19.76], [-0.01, 5.56, 21.17], [-8.9, 1.38, 21.73], [-7.45, 4.35, 21.67], [-8.89, 3.15, 22.28], [-7.36, 4.83, 23.6], [-8.89, 3.67, 24.28], [-7.42, 0.67, 24.07], [-7.35, 2.42, 24.73], [-5.94, 1.9, 39.55], [-8.17, 3.31, 38.77], [-8.17, 0.48, 38.77], [-5.94, 4.88, 38.22], [-5.94, 1.9, 36.44], [-8.17, 4.88, 36.45], [-5.94, 4.88, 34.84], [-8.17, 0.4, 34.03], [-8.17, 3.39, 34.03], [-5.94, 1.9, 33.21], [-5.94, 4.88, 31.57], [-8.17, 1.9, 31.57], [-5.94, 1.89, 29.95], [-8.15, 3.4, 29.15], [-8.17, 0.39, 29.14], [-5.94, 4.87, 28.28], [-5.93, 1.84, 26.7], [-8.27, 4.9, 26.62], [-1.49, 1.9, 39.55], [-3.72, 3.31, 38.77], [-3.72, 0.48, 38.77], [-1.49, 4.88, 38.22], [-1.49, 1.9, 36.44], [-3.71, 4.88, 36.45], [-1.48, 4.88, 34.84], [-3.71, 0.4, 34.03], [-3.71, 3.39, 34.03], [-1.48, 1.9, 33.21], [-1.48, 4.88, 31.57], [-3.71, 1.9, 31.57], [-1.49, 1.92, 30.01], [-3.73, 3.4, 29.14], [-3.71, 0.39, 29.14], [-1.49, 4.83, 28.37], [-1.46, 1.85, 26.89], [-3.63, 4.94, 26.61]], "relaxed_positions_A": [[-5.94, 3.9, 6.53], [-5.94, 5.67, 7.1], [-4.45, 2.9, 7.12], [-5.94, 1.53, 7.49], [-4.45, 3.15, 9.03], [-5.94, 1.93, 9.48], [-4.45, 4.93, 9.53], [-4.45, 0.74, 10.01], [-5.94, 2.41, 11.42], [-5.94, 4.18, 11.93], [-4.45, 1.2, 11.93], [-5.94, 5.95, 12.45], [-4.45, 1.72, 13.85], [-5.94, 0.5, 14.37], [-4.45, 3.48, 14.37], [-4.45, 5.25, 14.88], [-5.94, 1.02, 16.28], [-5.94, 2.79, 16.8], [-4.45, 5.77, 16.8], [-5.94, 4.55, 17.31], [-4.45, 0.32, 18.72], [-5.94, 5.07, 19.23], [-4.45, 2.09, 19.23], [-4.46, 3.86, 19.74], [-5.94, 5.58, 21.14], [-5.94, 1.39, 21.66], [-4.45, 4.37, 21.65], [-5.94, 3.16, 22.17], [-4.45, 4.91, 23.55], [-5.94, 3.7, 24.07], [-4.4, 0.74, 24.01], [-4.49, 2.48, 24.66], [-2.97, 3.9, 6.53], [-2.97, 5.67, 7.1], [-1.48, 2.9, 7.12], [-2.97, 1.53, 7.49], [-1.48, 3.15, 9.03], [-2.97, 1.93, 9.48], [-1.48, 4.93, 9.53], [-1.49, 0.74, 10.01], [-2.97, 2.41, 11.42], [-2.97, 4.18, 11.93], [-1.48, 1.2, 11.93], [-2.97, 5.95, 12.45], [-1.48, 1.72, 13.85], [-2.97, 0.5, 14.37], [-1.48, 3.48, 14.37], [-1.48, 5.25, 14.88], [-2.97, 1.02, 16.28], [-2.97, 2.79, 16.8], [-1.48, 5.77, 16.8], [-2.97, 4.55, 17.31], [-1.48, 0.32, 18.72], [-2.97, 5.07, 19.23], [-1.48, 2.09, 19.23], [-1.48, 3.86, 19.74], [-2.97, 5.58, 21.14], [-2.97, 1.39, 21.64], [-1.48, 4.35, 21.66], [-2.98, 3.15, 22.16], [-1.48, 4.88, 23.56], [-2.98, 3.67, 24.12], [-1.48, 0.74, 23.87], [-1.49, 2.46, 24.54], [-8.91, 3.9, 6.53], [-8.91, 5.67, 7.1], [-7.42, 2.9, 7.12], [-0.0, 1.53, 7.49], [-7.42, 3.15, 9.03], [-0.0, 1.93, 9.48], [-7.42, 4.93, 9.53], [-7.42, 0.74, 10.01], [0.0, 2.41, 11.42], [0.0, 4.18, 11.93], [-7.42, 1.2, 11.93], [0.0, 5.95, 12.45], [-7.42, 1.72, 13.85], [0.0, 0.5, 14.37], [-7.42, 3.48, 14.37], [-7.42, 5.25, 14.88], [0.0, 1.02, 16.28], [0.0, 2.79, 16.8], [-7.42, 5.77, 16.8], [0.0, 4.55, 17.31], [-7.42, 0.32, 18.72], [0.0, 5.07, 19.23], [-7.42, 2.09, 19.23], [-7.42, 3.86, 19.74], [-0.0, 5.58, 21.14], [-8.91, 1.39, 21.64], [-7.43, 4.37, 21.65], [-8.9, 3.15, 22.16], [-7.43, 4.92, 23.55], [-8.89, 3.68, 24.12], [-7.48, 0.74, 24.02], [-7.39, 2.48, 24.67], [-5.94, 1.89, 39.5], [-8.16, 3.31, 38.71], [-8.16, 0.48, 38.71], [-5.94, 4.88, 38.16], [-5.93, 1.89, 36.38], [-8.16, 4.87, 36.4], [-5.93, 4.87, 34.79], [-8.16, 0.4, 33.97], [-8.16, 3.38, 33.97], [-5.93, 1.89, 33.15], [-5.93, 4.87, 31.52], [-8.16, 1.89, 31.52], [-5.93, 1.9, 29.87], [-8.14, 3.4, 29.05], [-8.15, 0.4, 29.06], [-5.93, 4.87, 28.19], [-5.93, 1.86, 26.59], [-8.19, 4.93, 26.56], [-1.48, 1.89, 39.5], [-3.71, 3.31, 38.71], [-3.71, 0.48, 38.71], [-1.48, 4.88, 38.16], [-1.48, 1.89, 36.38], [-3.71, 4.87, 36.4], [-1.48, 4.87, 34.79], [-3.7, 0.4, 33.97], [-3.7, 3.38, 33.97], [-1.48, 1.89, 33.15], [-1.48, 4.87, 31.52], [-3.7, 1.89, 31.52], [-1.48, 1.92, 29.93], [-3.72, 3.4, 29.05], [-3.71, 0.4, 29.06], [-1.48, 4.84, 28.26], [-1.47, 1.85, 26.77], [-3.67, 4.93, 26.56]], "largest_force_eV_per_A": 0.065}, "run_times": ["structure search with the learned potential PET-MAD and D3 (132 atoms): 262 s on 16 vCPUs (AMD EPYC).", "r²SCAN+rVV10 potentials and edges of a bulk crystal in our DFT code (8 atoms): 12 s on 16 vCPUs (AMD EPYC).", "HSE06 band edges of a bulk crystal in our DFT code (8 atoms): 13 s on 16 vCPUs (AMD EPYC).", "r²SCAN+rVV10 relaxation of a slab in our DFT code, 5 runs (36 to 132 atoms): 39 to 1,393 s each on 16 vCPUs (AMD EPYC, Intel Xeon).", "r²SCAN+rVV10 single point of a slab in our DFT code, 2 runs (132 atoms): 582 to 851 s each on 60 vCPUs (Intel Xeon).", "r²SCAN+rVV10 single point of a slab in our DFT code, 3 runs (36 to 96 atoms): 27 to 119 s each on 16 vCPUs (AMD EPYC)."]}